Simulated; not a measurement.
{"property": "segregation of a dopant, solute or vacancy to a planar fault", "host": "TaSi2", "host_structure": "C40", "fault": "stacking fault on (0 0 0 1), with a shift of 1/6[2 -1 -1 0]", "guest": "Ru on a site of Ta", "series": ["Guests on sites of Ta at the stacking fault on (0 0 0 1), with a shift of 1/6[2 -1 -1 0] in C40 TaSi2"], "definition": "A segregation energy is that of the cell with the guest at a site, less that with it at the reference, 12.1 Å from the fault's middle. A negative one means that the fault binds the guest.", "method": "r²SCAN, with plane waves and PAW, in a fixed periodic cell of 144 sites, in which the faults lie 26 Å apart and the guest 9.6 Å from its images. The learned potential PET-MAD, which knows no charge, relaxed 15 starts, with the guest or its neighbours pushed off each site. r²SCAN relaxed every atom, from each ideal site, keeping each start's symmetry. The plane waves faded out smoothly about a cutoff of 450 eV, with Gaussian smearing of 0.2 eV, and energies are taken to zero width. It was relaxed on 3×3×1 k-points, and its energy is on 8×8×2. The DFT code's search for lower electronic states ran on each final structure, on the coarser mesh, and included magnetic ones. PBEsol and RPBE repeated the main sites as single points on r²SCAN's structures, at 360 and 360 eV. The structures were scaled by 0.998 for PBEsol and 1.011 for RPBE, which brings the pure host to that functional's own volume. There is no spin–orbit coupling, and no vibration or temperature. Neighbours are listed out to 3.11 Å, or to 1.22 times the nearest one's distance if that is more.", "known_errors": "These segregation energies haven't been checked against measurements. Wider or longer cells, or denser k-meshes, moved the energies of ten substitutional solutes in nonmagnetic elemental metals by 0.005 eV (5%) on average, and at most by 0.02. Larger cells weren't tried in compounds. A search with three times the starts and no symmetry changed one of 13 cases drawn at random, none of them an interstitial, by over 0.01 eV. That was Ni in TiN, by 0.06, which can leave its site in several directions. A metal's expansion is an estimate, corrected by the finer mesh's stress and a guessed stiffness, and can differ by 0.05 Å from its relaxed structure's.", "segregation_energy_on_the_site_nearest_the_fault's_middle_eV": {"r2SCAN": 0.251, "PBEsol": 0.226, "RPBE": 0.238}, "agreement": "The methods agree on the sign. They span 0.025, or 10% of their mean size.", "lowest_site_near_the_fault": {"height_ang": -1.16, "segregation_energy_eV": {"r2SCAN": -0.222, "PBEsol": -0.218, "RPBE": -0.202}}, "sites": [{"height_ang": 1.11, "segregation_energy_eV": {"r2SCAN": 0.251, "PBEsol": 0.226, "RPBE": 0.238}, "r2SCAN": {"without_the_guest": {"neighbours_ang": "4 Si at 2.636, 4 Si at 2.745, 2 Si at 2.783", "bader_charge_e": 0.92}, "neighbours_ang": "2 Si at 2.594, 2 Si at 2.605, 1 Si at 2.754, 1 Si at 2.759, 1 Si at 2.779, 1 Si at 2.791, 2 Si at 2.802", "move_off_the_site_ang": 0.02, "bader_charge_e": -0.56, "segregation_on_the_coarser_mesh_eV": 0.25}}, {"height_ang": -1.16, "segregation_energy_eV": {"r2SCAN": -0.222, "PBEsol": -0.218, "RPBE": -0.202}, "r2SCAN": {"without_the_guest": {"neighbours_ang": "2 Si at 2.582, 2 Si at 2.677, 2 Si at 2.698, 2 Si at 2.718, 2 Si at 2.861", "bader_charge_e": 0.93}, "neighbours_ang": "2 Si at 2.510, 2 Si at 2.657, 2 Si at 2.700, 2 Si at 2.708, 1 Si at 2.880, 1 Si at 2.886", "move_off_the_site_ang": 0.03, "bader_charge_e": -0.6, "segregation_on_the_coarser_mesh_eV": -0.275}}, {"height_ang": -3.3, "segregation_energy_eV": {"r2SCAN": -0.015}, "r2SCAN": {"without_the_guest": {"neighbours_ang": "2 Si at 2.615, 2 Si at 2.623, 4 Si at 2.713, 2 Si at 2.849", "bader_charge_e": 0.95}, "neighbours_ang": "2 Si at 2.548, 2 Si at 2.593, 3 Si at 2.699, 1 Si at 2.703, 1 Si at 2.862, 1 Si at 2.870", "move_off_the_site_ang": 0.03, "bader_charge_e": -0.59, "segregation_on_the_coarser_mesh_eV": -0.071}}, {"height_ang": -12.06, "segregation_energy_eV": {"r2SCAN": -0.013}, "r2SCAN": {"without_the_guest": {"neighbours_ang": "4 Si at 2.604, 4 Si at 2.724, 2 Si at 2.825", "bader_charge_e": 0.94}, "neighbours_ang": "4 Si at 2.566, 4 Si at 2.712, 1 Si at 2.846, 1 Si at 2.855", "move_off_the_site_ang": 0.0, "bader_charge_e": -0.59, "segregation_on_the_coarser_mesh_eV": -0.043}}, {"height_ang": 12.11, "role": "the reference", "stands_at_eV": 0.0, "r2SCAN": {"without_the_guest": {"neighbours_ang": "4 Si at 2.604, 4 Si at 2.724, 2 Si at 2.825", "bader_charge_e": 0.94}, "neighbours_ang": "4 Si at 2.567, 4 Si at 2.711, 2 Si at 2.849", "move_off_the_site_ang": 0.0, "bader_charge_e": -0.58}}], "change_in_the_fault's_energy_for_each_percent_of_those_sites_mJ_per_m2": {"about": "It's an estimate for dilute guests spread at random, with no segregation. One part sums the energies on the 3 atomic planes of Ta nearest the fault, and is uncertain by about 0.3, from the reference alone. The other is from the fault's own stress, as each per cent changes the lattice by −0.039%, taken as alike along all axes.", "r2SCAN": -2.0, "its_parts": {"from_the_sites": 0.1, "from_the_lattice": -2.1}}, "relaxation_volume_at_the_reference_from_the_cell's_pressure_r2SCAN_ang3": -5.1, "clean_fault_r2SCAN": {"energy_mJ_per_m2": 368, "expansion_along_the_normal_ang": 0.12, "volume_for_each_site_ang3": 14.46}, "perfect_crystal_r2SCAN": {"space_group": "P6_222 (180)", "unstrained_cell_to_which_the_indices_refer": {"a_ang": 4.776, "b_ang": 4.776, "c_ang": 6.558, "alpha": 90.0, "beta": 90.0, "gamma": 120.0}, "bulk_modulus_at_fixed_shape_and_sites_GPa": 196}, "structures_r2SCAN": {"about": "The atoms are those nearest the guest, in Å from it, with z along the fault's normal.", "cell_ang": [[9.552, 0.0, 0.0], [-4.776, 8.273, 0.0], [-1.194, 2.068, 26.35]], "at_a_height_of_1.11_ang": ["Ru 0.000 0.000 0.000", "Si 1.144 -0.751 2.201", "Si -1.150 0.751 2.202", "Si 1.139 -0.772 -2.210", "Si -1.152 0.763 -2.211", "Si 2.384 -1.379 0.000", "Si -2.392 1.374 -0.001", "Si 2.410 1.384 0.002", "Si -2.420 -1.390 0.004", "Si -0.001 2.800 0.001", "Si -0.009 -2.804 -0.001", "Ta 1.186 2.074 2.251", "Ta -1.192 -2.074 2.251", "Ta 1.183 2.071 -2.272", "Ta -1.197 -2.081 -2.272", "Si -1.211 3.317 -2.226", "Si 1.198 -3.325 -2.227", "Si 1.215 -3.361 2.217", "Si -1.221 3.362 2.217", "Si 3.579 0.785 -2.234", "Si 3.596 0.758 2.222", "Si -3.603 -0.757 2.224", "Si -3.591 -0.792 -2.234", "Si -0.006 1.277 -4.436", "Si -0.008 -1.282 -4.436", "Si -0.070 1.412 4.415", "Si 0.063 -1.411 4.415", "Ta 3.571 -2.050 2.256", "Ta 3.564 -2.049 -2.276", "Ta -3.577 2.051 2.256"], "at_the_reference": ["Ru 0.000 0.000 0.000", "Si -1.151 -0.735 -2.172", "Si 1.155 0.734 -2.172", "Si 0.059 1.365 2.175", "Si -0.058 -1.365 2.175", "Si -2.321 -1.396 0.015", "Si 0.050 2.711 -0.012", "Si -0.047 -2.711 -0.011", "Si 2.325 1.396 0.015", "Si -2.466 1.423 0.002", "Si 2.469 -1.425 0.002", "Ta -1.197 2.089 -2.185", "Ta 1.201 -2.091 -2.184", "Ta -2.408 -0.007 2.190", "Ta 2.409 0.006 2.190", "Si 1.194 3.376 -2.186", "Si -1.190 -3.377 -2.186", "Si 2.329 2.720 2.189", "Si -2.328 -2.722 2.189", "Si -3.572 0.756 -2.181", "Si -2.440 2.716 2.184", "Si 3.576 -0.756 -2.181", "Si 2.443 -2.718 2.184", "Si -1.196 -0.757 4.375", "Si 1.197 0.755 4.375", "Si 0.056 1.416 -4.375", "Si -0.051 -1.418 -4.376", "Ta -3.557 -2.048 -2.167", "Ta 3.561 2.047 -2.166", "Ta -0.006 4.106 2.172"]}, "run_times": ["r²SCAN relaxation of the perfect crystal, in the DFT code (9 atoms): 55 s on 8 vCPUs (AMD EPYC).", "a search of a boundary's structures on the learned potential PET-MAD (36 atoms): 29 s on 16 vCPUs (AMD EPYC).", "r²SCAN relaxation of a fault, with single points of it and of the perfect crystal, in the DFT code (36 atoms): 494 s on 16 vCPUs (AMD EPYC).", "a search of a guest's sites and forms on the learned potential PET-MAD (144 atoms): 52 s on 16 vCPUs (Intel Xeon).", "r²SCAN runs of the wide cell without a guest, in the DFT code, 2 runs (144 atoms): 658 to 1,024 s each on 16 vCPUs (AMD EPYC 9755, Intel Xeon).", "r²SCAN relaxation and single point of a guest at one site, in the DFT code, 5 runs (144 atoms): 599 to 905 s each on 32 vCPUs (AMD EPYC, Intel Xeon).", "PBEsol search for the perfect crystal's volume, in the DFT code (9 atoms): 19 s on 8 vCPUs (AMD EPYC).", "PBEsol single points on r²SCAN's structures, in the DFT code, 3 runs (144 atoms): 734 to 1,840 s each on 16 vCPUs (Intel Xeon, Intel Xeon 6975P-C).", "RPBE search for the perfect crystal's volume, in the DFT code (9 atoms): 19 s on 8 vCPUs (AMD EPYC).", "RPBE single points on r²SCAN's structures, in the DFT code, 3 runs (144 atoms): 496 to 694 s each on 16 vCPUs (AMD EPYC)."]}